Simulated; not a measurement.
{"series": "Ordered monolayers: O–H* + R–SiMe₂(NMe₂) → O–SiMe₂R* + HNMe₂; hydroxylated α-Al₂O₃(0001), with 15.3 bridging OH per nm²; 2.04 molecules per nm²", "what_changes": "the tail", "about": "These values are gathered from the members' own records, and the series may have further members that aren't given here. A pair of members is compared in the methods that have both. The methods disagree on it if two put it in opposite orders, each by more than any stated margin, and it's otherwise too close to tell if one is within that margin. Signs are counted likewise. A percentage is null where the mean size is within the margin. Agreement between methods doesn't show that they're right.", "quantities": [{"quantity": "the energy of the equation, per molecule, in eV", "methods_and_checks": ["Plane-wave PAW DFT in VASP 6.6.1, at 0 K with no vibrations. rev-vdW-DF2 relaxed the structures, and r²SCAN+rVV10, optB88-vdW and BEEF-vdW are single points on those. These calculations missed our marks against measured monolayers, as their changes of work function are off by 69 to 87%, mostly too negative, and their energies are unchecked. A second, harder search of 55 random layers found a packing over 0.1 eV lower for 3 of them, by up to 0.3 eV (16%). It moved their changes of work function, which depend strongly on the packing, by about 0.14 eV (12%) on average, and by up to 1.6 eV."], "members": [{"member": "R = ethyl", "rev-vdW-DF2": -0.58, "r²SCAN+rVV10": -0.63, "optB88-vdW": -0.75, "BEEF-vdW": -0.34}, {"member": "R = butyl", "rev-vdW-DF2": -0.61, "r²SCAN+rVV10": -0.68, "optB88-vdW": -0.85, "BEEF-vdW": -0.34}, {"member": "R = 1H,1H,2H,2H-perfluorohexyl", "rev-vdW-DF2": -0.72, "r²SCAN+rVV10": -0.81, "optB88-vdW": -1.06, "BEEF-vdW": -0.5}, {"member": "R = pentafluorophenyl", "rev-vdW-DF2": -0.5, "r²SCAN+rVV10": -0.65, "optB88-vdW": -0.8, "BEEF-vdW": -0.24}, {"member": "R = phenyl", "rev-vdW-DF2": -0.69, "r²SCAN+rVV10": -0.76, "optB88-vdW": -0.94, "BEEF-vdW": -0.35}, {"member": "R = octyl", "rev-vdW-DF2": -0.76, "r²SCAN+rVV10": -0.82, "optB88-vdW": -1.11, "BEEF-vdW": -0.47}, {"member": "R = 1H,1H,2H,2H-perfluorodecyl", "rev-vdW-DF2": -0.98, "r²SCAN+rVV10": -1.15, "optB88-vdW": -1.51, "BEEF-vdW": -0.88}, {"member": "R = 11-aminoundecyl", "rev-vdW-DF2": -1.09, "r²SCAN+rVV10": -1.17, "optB88-vdW": -1.55, "BEEF-vdW": -0.68}, {"member": "R = 11-hydroxyundecyl", "rev-vdW-DF2": -1.14, "r²SCAN+rVV10": -1.18, "optB88-vdW": -1.62, "BEEF-vdW": -0.78}, {"member": "R = undec-10-enyl", "rev-vdW-DF2": -1.0, "r²SCAN+rVV10": -1.05, "optB88-vdW": -1.43, "BEEF-vdW": -0.6}, {"member": "R = undecyl", "rev-vdW-DF2": -0.98, "r²SCAN+rVV10": -1.03, "optB88-vdW": -1.39, "BEEF-vdW": -0.65}, {"member": "R = 12,12,12-trifluorododecyl", "rev-vdW-DF2": -1.12, "r²SCAN+rVV10": -1.19, "optB88-vdW": -1.63, "BEEF-vdW": -0.85}, {"member": "R = biphenyl-4-yl", "rev-vdW-DF2": -0.88, "r²SCAN+rVV10": -0.98, "optB88-vdW": -1.25, "BEEF-vdW": -0.5}, {"member": "R = octadecyl", "rev-vdW-DF2": -1.54, "r²SCAN+rVV10": -1.55, "optB88-vdW": -2.22, "BEEF-vdW": -1.2}], "agreement": {"margin": 0.1, "all methods": {"on_each_member's_sign": {"agree": 14, "disagree": 0}, "on_each_pair's_order": {"agree": 66, "disagree": 1, "too_close_to_tell": 24}}, "r²SCAN+rVV10 against rev-vdW-DF2": {"on_each_member's_sign": {"agree": 14, "disagree": 0}, "on_each_pair's_order": {"agree": 71, "disagree": 0, "too_close_to_tell": 20}, "mean_difference": -0.0757, "mean_absolute_difference_as_percent_of_the_mean_size": 8.4, "mean_absolute_difference_in_changes_between_members_as_percent_of_their_mean_size": 14.4}, "optB88-vdW against rev-vdW-DF2": {"on_each_member's_sign": {"agree": 14, "disagree": 0}, "on_each_pair's_order": {"agree": 74, "disagree": 0, "too_close_to_tell": 17}, "mean_difference": -0.394, "mean_absolute_difference_as_percent_of_the_mean_size": 43.8, "mean_absolute_difference_in_changes_between_members_as_percent_of_their_mean_size": 48.9}, "BEEF-vdW against rev-vdW-DF2": {"on_each_member's_sign": {"agree": 14, "disagree": 0}, "on_each_pair's_order": {"agree": 66, "disagree": 1, "too_close_to_tell": 24}, "mean_difference": 0.301, "mean_absolute_difference_as_percent_of_the_mean_size": 33.4, "mean_absolute_difference_in_changes_between_members_as_percent_of_their_mean_size": 29.3}}}, {"quantity": "the change of work function, in eV", "methods_and_checks": ["Plane-wave PAW DFT in VASP 6.6.1, at 0 K with no vibrations. rev-vdW-DF2 relaxed the structures, and r²SCAN+rVV10, optB88-vdW and BEEF-vdW are single points on those. These calculations missed our marks against measured monolayers, as their changes of work function are off by 69 to 87%, mostly too negative, and their energies are unchecked. A second, harder search of 55 random layers found a packing over 0.1 eV lower for 3 of them, by up to 0.3 eV (16%). It moved their changes of work function, which depend strongly on the packing, by about 0.14 eV (12%) on average, and by up to 1.6 eV."], "members": [{"member": "R = ethyl", "rev-vdW-DF2": 0.25, "r²SCAN+rVV10": 0.3, "optB88-vdW": 0.26, "BEEF-vdW": 0.28}, {"member": "R = butyl", "rev-vdW-DF2": 0.33, "r²SCAN+rVV10": 0.37, "optB88-vdW": 0.33, "BEEF-vdW": 0.36}, {"member": "R = 1H,1H,2H,2H-perfluorohexyl", "rev-vdW-DF2": 0.99, "r²SCAN+rVV10": 1.04, "optB88-vdW": 0.99, "BEEF-vdW": 1.02}, {"member": "R = pentafluorophenyl", "rev-vdW-DF2": 0.97, "r²SCAN+rVV10": 1.0, "optB88-vdW": 0.98, "BEEF-vdW": 1.01}, {"member": "R = phenyl", "rev-vdW-DF2": 0.36, "r²SCAN+rVV10": 0.4, "optB88-vdW": 0.36, "BEEF-vdW": 0.38}, {"member": "R = octyl", "rev-vdW-DF2": 0.6, "r²SCAN+rVV10": 0.64, "optB88-vdW": 0.6, "BEEF-vdW": 0.63}, {"member": "R = 1H,1H,2H,2H-perfluorodecyl", "rev-vdW-DF2": 0.99, "r²SCAN+rVV10": 1.05, "optB88-vdW": 1.0, "BEEF-vdW": 1.02}, {"member": "R = 11-aminoundecyl", "rev-vdW-DF2": 0.08, "r²SCAN+rVV10": 0.12, "optB88-vdW": 0.09, "BEEF-vdW": 0.11}, {"member": "R = 11-hydroxyundecyl", "rev-vdW-DF2": 0.16, "r²SCAN+rVV10": 0.21, "optB88-vdW": 0.17, "BEEF-vdW": 0.19}, {"member": "R = undec-10-enyl", "rev-vdW-DF2": 0.52, "r²SCAN+rVV10": 0.57, "optB88-vdW": 0.53, "BEEF-vdW": 0.54}, {"member": "R = undecyl", "rev-vdW-DF2": 0.27, "r²SCAN+rVV10": 0.31, "optB88-vdW": 0.28, "BEEF-vdW": 0.3}, {"member": "R = 12,12,12-trifluorododecyl", "rev-vdW-DF2": 0.67, "r²SCAN+rVV10": 0.72, "optB88-vdW": 0.67, "BEEF-vdW": 0.69}, {"member": "R = biphenyl-4-yl", "rev-vdW-DF2": 0.47, "r²SCAN+rVV10": 0.52, "optB88-vdW": 0.48, "BEEF-vdW": 0.51}, {"member": "R = octadecyl", "rev-vdW-DF2": 0.34, "r²SCAN+rVV10": 0.39, "optB88-vdW": 0.35, "BEEF-vdW": 0.37}], "agreement": {"margin": 0.3, "all methods": {"on_each_member's_sign": {"agree": 10, "disagree": 0, "too_close_to_tell": 4}, "on_each_pair's_order": {"agree": 47, "disagree": 0, "too_close_to_tell": 44}}, "r²SCAN+rVV10 against rev-vdW-DF2": {"on_each_member's_sign": {"agree": 10, "disagree": 0, "too_close_to_tell": 4}, "on_each_pair's_order": {"agree": 47, "disagree": 0, "too_close_to_tell": 44}, "mean_difference": 0.0457, "mean_absolute_difference_as_percent_of_the_mean_size": 9.1, "mean_absolute_difference_in_changes_between_members_as_percent_of_their_mean_size": 2.3}, "optB88-vdW against rev-vdW-DF2": {"on_each_member's_sign": {"agree": 10, "disagree": 0, "too_close_to_tell": 4}, "on_each_pair's_order": {"agree": 47, "disagree": 0, "too_close_to_tell": 44}, "mean_difference": 0.00643, "mean_absolute_difference_as_percent_of_the_mean_size": 1.3, "mean_absolute_difference_in_changes_between_members_as_percent_of_their_mean_size": 1.4}, "BEEF-vdW against rev-vdW-DF2": {"on_each_member's_sign": {"agree": 10, "disagree": 0, "too_close_to_tell": 4}, "on_each_pair's_order": {"agree": 47, "disagree": 0, "too_close_to_tell": 44}, "mean_difference": 0.0293, "mean_absolute_difference_as_percent_of_the_mean_size": 5.9, "mean_absolute_difference_in_changes_between_members_as_percent_of_their_mean_size": 1.8}}}]}